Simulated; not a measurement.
{"property": "nucleation of a metal on a surface: a small cluster, flat against heaped", "metal": "Zn", "atoms": 3, "substrate": "bare Si(100), with buckled dimers (p(2×2))", "series": ["Zn clusters on bare Si(100), with buckled dimers (p(2×2)), by the number of atoms", "Clusters of 3 atoms on bare Si(100), with buckled dimers (p(2×2)), by the metal", "Clusters of 3 Zn atoms, by the substrate"], "slab": "The slab was cut from the bulk crystal, with 7 atomic layers and an H-capped back. The lowest 2 layers and their H are held. Its cell has 72 atoms. The p(2×2) buckling stands in for the real face's closely related c(4×2).", "method": "Plane-wave PAW DFT, with a dipole correction, a 2×2 k-mesh shifted off Γ and 0.03 eV of Gaussian smearing, from which the energies are extrapolated to none. r²SCAN+rVV10 (cutoff 510 eV) chose the structures. PBEsol (510 eV) and rev-vdW-DF2 (510 eV) relaxed those again wherever they give a value, with no wider search. All are on r²SCAN+rVV10's lattice. In the DFT code each final energy had a search for lower electronic states with collinear spins, which doesn't try every magnetic order. There is no spin–orbit, zero-point or thermal term, and no vibrations were calculated. The free atom is in each method's lowest state, which needn't be the real atom's.", "search": "The learned potentials PET-MAD-S v1.6.0 and PET-OMat-S v1.0.0 (with D3) and a third one relaxed 370 random, grown and altered starts, and any that split or came within 4.3 Å of its periodic image was dropped. r²SCAN+rVV10 at 450 eV on a 1×1 k-mesh shifted off Γ began to relax 16 of their low structures, and went on with 3, of which 2 had the full settings. A potential also chose some of the relaxations' steps, but every structure here ends on DFT's own forces (at most 0.06 eV/Å, or 0.08 in the other relaxed methods).", "definitions": "A cluster is heaped if an atom sits on top of others, or stands over 1.2 Å above one and clearly further from the slab, so an upright one counts. Any other is called flat, and can be tilted, puckered or even three-dimensional. Either may be a saddle. One under which a bond of the slab has parted counts apart, as reacted. Reactions, alloying and defects weren't searched for. But for their difference, the energies are of the lower of flat and heaped, and a positive binding is a gain.", "known_errors": "This method missed our own marks against measurements. In r²SCAN+rVV10, dimers' binding on metals had a median error of 47% (0.09 eV; always guessing the measured median gives 34%), too strong in 6 of 14, with the right sign in 10 of 11 changes over 0.1 eV. Lone atoms' binding, nearly all on metals, had a median error of 26% (0.53 eV; always guessing the measured median gives 15%), too strong in 21 of 26, with the right sign in 48 of 62 changes over 0.1 eV. Whether the flat cluster of six is the lower gave the observed wetting in 50 of 59 pairs, and wrongly said 'wets' in 9 and 'does not wet' in 0, while guessing that metals alone are wetted gets 50. No nitride, silica or passivated face was among these. A search of twice the effort from another seed, on 25 random pairs of this sort, ended over 0.1 eV lower for 8 of 129 structures and as much higher for 1 (by at most 1.2 eV, or 11% of that one's binding against free atoms). It found 6 forms that the first hadn't, and missed 3. With a denser mesh (and a metal one layer thicker) or a wider sheet, the binding per atom of 12 clusters of four against free atoms moved by at most 0.09 eV (2%). Heaped less flat moved by at most 0.11 eV (10% of its mean size), but for one case whose new search missed the lowest heap, by 2.0 eV.", "doubts": ["Some of these results are doubtful; see the notes after them."], "energies_eV": {"heaped less flat, for the whole cluster (positive if flat is lower)": {"r²SCAN+rVV10": 0.52, "PBEsol": 0.33, "rev-vdW-DF2": 0.15}, "binding per atom, against lone adatoms": {"r²SCAN+rVV10": 0.12, "PBEsol": 0.06, "rev-vdW-DF2": 0.01}, "binding of the last atom, against a lone adatom": {"r²SCAN+rVV10": -0.03, "PBEsol": 0.02, "rev-vdW-DF2": 0.01}, "energy per atom over the bulk metal": {"r²SCAN+rVV10": 0.06, "PBEsol": 0.13, "rev-vdW-DF2": 0.02}, "binding per atom, against free atoms": {"r²SCAN+rVV10": 1.63, "PBEsol": 1.45, "rev-vdW-DF2": 1.08}}, "agreement_on_the_sign": {"heaped less flat, for the whole cluster (positive if flat is lower)": "all 3 methods agree", "binding per atom, against lone adatoms": "too close to tell, as a value is within 0.04 eV of zero"}, "structures_in_r²SCAN+rVV10": {"surface_cell_ang": [[10.87, 0.0], [0.0, 10.87]], "flat": {"shape": "planar", "raised_atoms": 0, "distances_between_neighbours_ang": [2.47, 2.52, 2.55], "each_atom's_nearest_in_the_slab_ang": ["Si 2.36", "Si 2.43, Si 2.45, Si 2.71", "Si 2.35"], "heights_over_the_clean_slab's_highest_atom_but_H_ang": [0.97, 0.98, 1.01], "largest_move_of_a_slab_atom_but_H_ang": 0.57, "bader_charge_e": 0.49, "atoms'_Hirshfeld_moments_muB": [0.0, 0.0, 0.0], "moment_of_the_cell_muB": 0.0, "highest_filled_and_lowest_empty_level_on_the_mesh_from_the_vacuum_eV": [-4.55, -4.07], "binding_within_the_cluster_lifted_off_and_frozen_eV": 0.38, "binding_of_that_frozen_cluster_to_the_slab_eV": 4.51, "distance_to_its_periodic_image_ang": 8.4, "atoms_from_its_middle_ang": ["Zn -0.40 -1.37 -0.02", "Zn -1.03 1.01 -0.01", "Zn 1.43 0.36 0.02"], "nearest_slab_atoms_ang": ["Si 3.23 -0.42 -1.28", "Si 0.49 -3.18 -1.25", "Si -3.11 0.61 -1.21", "Si -0.42 3.06 -1.21", "Si -1.40 1.42 -2.66", "Si 1.48 -1.44 -2.58"]}, "heaped": {"shape": "planar", "raised_atoms": 1, "distances_between_neighbours_ang": [2.53, 2.53], "each_atom's_nearest_in_the_slab_ang": ["Si 2.42, Si 2.42", "Si 2.41, Si 2.42", "Si 3.95"], "heights_over_the_clean_slab's_highest_atom_but_H_ang": [1.2, 1.2, 3.04], "largest_move_of_a_slab_atom_but_H_ang": 0.53, "atoms'_Hirshfeld_moments_muB": [0.0, 0.0, 0.0], "moment_of_the_cell_muB": 0.0, "highest_filled_and_lowest_empty_level_on_the_mesh_from_the_vacuum_eV": [-4.68, -3.9], "binding_within_the_cluster_lifted_off_and_frozen_eV": 0.25, "binding_of_that_frozen_cluster_to_the_slab_eV": 4.12, "distance_to_its_periodic_image_ang": 8.7, "atoms_from_its_middle_ang": ["Zn 1.20 -1.24 -0.62", "Zn -1.20 1.24 -0.61", "Zn 0.00 0.00 1.23"], "nearest_slab_atoms_ang": ["Si 0.45 2.19 -2.11", "Si -0.45 -2.18 -2.11", "Si 2.13 0.45 -2.07", "Si -2.12 -0.45 -2.07", "Si 1.24 -1.25 -3.48", "Si -1.24 1.25 -3.48"]}}, "lone_adatom": {"binding_against_the_free_atom_eV": {"r²SCAN+rVV10": 1.51, "PBEsol": 1.39, "rev-vdW-DF2": 1.07}, "in_r²SCAN+rVV10": {"each_atom's_nearest_in_the_slab_ang": ["Si 2.38, Si 2.44"], "heights_over_the_clean_slab's_highest_atom_but_H_ang": [1.2], "largest_move_of_a_slab_atom_but_H_ang": 0.47, "bader_charge_e": 0.23, "atoms'_Hirshfeld_moments_muB": [0.0], "moment_of_the_cell_muB": 0.0, "highest_filled_and_lowest_empty_level_on_the_mesh_from_the_vacuum_eV": [-4.99, -4.51]}}, "free_atom's_unpaired_electrons": {"r²SCAN+rVV10": 0.0, "PBEsol": 0.0, "rev-vdW-DF2": 0.0, "HSE06+D3(BJ)": 0.0}, "bulk_metal_cohesive_energy_eV": {"r²SCAN+rVV10": 1.69, "PBEsol": 1.58, "rev-vdW-DF2": 1.1}, "clean_slab_in_r²SCAN+rVV10": {"band_edges_from_the_vacuum_on_a_2x2_mesh_through_Gamma_eV": [-5.36, -4.98]}, "other_runs": "Those of the lone adatom, the clean slab and the other references are in this pair's record of two atoms, and each smaller cluster's in its own.", "notes_on_the_results": {"doubts": ["Under the flat cluster, a slab atom over 4.5 Å away moved by 0.5 Å, so its energy may include a change of the surface itself.", "The program questioned the state or energy of the lone adatom in HSE06+D3(BJ) (dispersion_reference_change), the flat cluster of 2 in HSE06+D3(BJ) (dispersion_reference_change) and the clean slab in HSE06+D3(BJ) (dispersion_reference_change)."]}, "run_times": ["relaxations with a learned potential, and not DFT, 4 runs (75 atoms): 1 to 16 s each on one shared H100.", "search for a cluster's structures on the learned potential PET-MAD-S v1.6.0 (75 atoms): 520 s on 8 vCPUs (AMD EPYC).", "search for a cluster's structures on the learned potential PET-OMat-S v1.0.0 (75 atoms): 247 s on 8 vCPUs (Intel Xeon).", "r²SCAN+rVV10 points of a first look at a cluster, in the DFT code, 8 runs (75 atoms): 10 to 15 s each on one H100.", "r²SCAN+rVV10 points of a first look at a cluster (first steps chosen on PET-MAD-S v1.6.0, corrected to them), in the DFT code, 4 runs (75 atoms): 18 to 22 s each on one H100.", "r²SCAN+rVV10 points of a first look at a cluster (first steps chosen on PET-OMat-S v1.0.0, corrected to them), in the DFT code, 4 runs (75 atoms): 17 to 27 s each on one H100.", "r²SCAN+rVV10 points that relax a cluster (first steps chosen on PET-OMat-S v1.0.0, corrected to them), in the DFT code (75 atoms): 22 s on one H100.", "r²SCAN+rVV10 points that relax a cluster (first steps chosen on PET-MAD-S v1.6.0, corrected to them), in the DFT code (75 atoms): 24 s on one H100.", "r²SCAN+rVV10 points that relax a cluster, with the search for lower states (first steps chosen on PET-OMat-S v1.0.0, corrected to them), in the DFT code, 2 runs (75 atoms): 20 to 23 s each on one H100.", "PBEsol points that relax a cluster, with the search for lower states (first steps chosen on PET-OMat-S v1.0.0, corrected to them), in the DFT code, 2 runs (75 atoms): 18 to 30 s each on one H100.", "rev-vdW-DF2 points that relax a cluster, with the search for lower states (first steps chosen on PET-OMat-S v1.0.0, corrected to them), in the DFT code, 2 runs (75 atoms): 19 to 31 s each on one H100.", "r²SCAN+rVV10 single points of a cluster lifted off its slab, with the search for lower states, in the DFT code, 2 runs (3 atoms): 9 to 11 s each on one H100."]}